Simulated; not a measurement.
{"property": "segregation of a dopant, solute or vacancy to a planar fault", "host": "SiC", "host_structure": "6H", "fault": "single Shockley stacking fault (4,2) on (0 0 0 1)", "guest": "Ge on a site of C, neutral", "series": ["Guests on sites of C at the single Shockley stacking fault (4,2) on (0 0 0 1) in 6H-SiC"], "definition": "A segregation energy is that of the cell with the guest at a site, less that with it at the reference, 14.2 Å from the fault's middle. A negative one means that the fault binds the guest. The fault's numbers are Zhdanov's, counted towards the Si face. The record is for this charge alone, which needn't be the stable one. The perfect crystal has three unlike sites, of which two were tried far from the fault, and the reference is the lower, which is hexagonal. Far from the fault the cubic one lies 0.005 eV higher in r²SCAN, and that much of such a site's energy isn't the fault's doing.", "method": "r²SCAN, with plane waves and PAW, in a fixed periodic cell of 288 sites, in which the faults lie 30 Å apart and the guest 10.7 Å from its images. The learned potential PET-MAD, which knows no charge, relaxed 24 starts, with the guest or its neighbours pushed off each site. r²SCAN relaxed every atom, from each ideal site, shaken and without symmetry. The plane waves faded out smoothly about a cutoff of 390 eV, with Gaussian smearing of 0.01 eV, and energies are taken to zero width. The k-mesh was 2×2×1, shifted off Γ. The DFT code's search for lower electronic states ran on each final structure, and included magnetic ones. HSE06 and PBEsol repeated the main sites as single points on r²SCAN's structures, at 390 and 390 eV. The structures were scaled by 1.000 for PBEsol, which brings the pure host to that functional's own volume. There is no spin–orbit coupling, and no vibration or temperature. Neighbours are listed out to 2.30 Å, or to 1.22 times the nearest one's distance if that is more.", "known_errors": "No segregation energy has been checked against a measurement. Wider or longer cells moved ten guests' energies by 0.003 eV (3%) on average, and at most by 0.019. A search with about three times the starts, and harder shakes, changed one of 32 cases drawn at random by over 0.01 eV: an interstitial H, by 0.08. None of those guests had a lone pair.", "segregation_energy_on_the_site_nearest_the_fault's_middle_eV": {"r2SCAN": 0.005, "HSE06": 0.005, "PBEsol": 0.009}, "agreement": "Every method is within 0.01 of zero.", "lowest_site_near_the_fault": {"height_ang": 3.46, "segregation_energy_eV": {"r2SCAN": 0.004, "HSE06": 0.004, "PBEsol": 0.006}}, "sites": [{"height_ang": 0.94, "segregation_energy_eV": {"r2SCAN": 0.005, "HSE06": 0.005, "PBEsol": 0.009}, "r2SCAN": {"without_the_guest": {"stacking": "cubic", "neighbours_ang": "4 Si at 1.886", "bader_charge_e": -2.89}, "neighbours_ang": "4 Si at 2.165", "move_off_the_site_ang": 0.02, "bader_charge_e": -2.2, "gap_on_a_mesh_that_misses_the_band_edges_eV": 2.14}}, {"height_ang": -1.58, "segregation_energy_eV": {"r2SCAN": 0.027, "HSE06": 0.022, "PBEsol": 0.036}, "r2SCAN": {"without_the_guest": {"stacking": "cubic", "neighbours_ang": "4 Si at 1.886", "bader_charge_e": -2.89}, "neighbours_ang": "3 Si at 2.162, 1 Si at 2.167", "move_off_the_site_ang": 0.01, "bader_charge_e": -2.2, "gap_on_a_mesh_that_misses_the_band_edges_eV": 2.1}}, {"height_ang": 3.46, "segregation_energy_eV": {"r2SCAN": 0.004, "HSE06": 0.004, "PBEsol": 0.006}, "r2SCAN": {"without_the_guest": {"stacking": "hexagonal", "neighbours_ang": "3 Si at 1.884, 1 Si at 1.894", "bader_charge_e": -2.89}, "neighbours_ang": "3 Si at 2.161, 1 Si at 2.179", "move_off_the_site_ang": 0.0, "bader_charge_e": -2.18, "gap_on_a_mesh_that_misses_the_band_edges_eV": 2.15}}, {"height_ang": -4.09, "segregation_energy_eV": {"r2SCAN": 0.011}, "r2SCAN": {"without_the_guest": {"stacking": "cubic", "neighbours_ang": "4 Si at 1.886", "bader_charge_e": -2.89}, "neighbours_ang": "3 Si at 2.162, 1 Si at 2.169", "move_off_the_site_ang": 0.01, "bader_charge_e": -2.19, "gap_on_a_mesh_that_misses_the_band_edges_eV": 2.09}}, {"height_ang": 13.53, "segregation_energy_eV": {"r2SCAN": 0.005}, "r2SCAN": {"without_the_guest": {"stacking": "cubic", "neighbours_ang": "4 Si at 1.886", "bader_charge_e": -2.89}, "neighbours_ang": "4 Si at 2.165", "move_off_the_site_ang": 0.02, "bader_charge_e": -2.2, "gap_on_a_mesh_that_misses_the_band_edges_eV": 2.14}}, {"height_ang": -14.16, "role": "the reference", "stands_at_eV": 0.0, "r2SCAN": {"without_the_guest": {"stacking": "hexagonal", "neighbours_ang": "3 Si at 1.884, 1 Si at 1.894", "bader_charge_e": -2.89}, "neighbours_ang": "3 Si at 2.162, 1 Si at 2.180", "move_off_the_site_ang": 0.0, "bader_charge_e": -2.18, "gap_on_a_mesh_that_misses_the_band_edges_eV": 2.12}}], "relaxation_volume_at_the_reference_from_the_cell's_pressure_r2SCAN_ang3": 16.8, "clean_fault_r2SCAN": {"energy_mJ_per_m2": 2.3, "expansion_along_the_normal_ang": 0.0, "volume_for_each_site_ang3": 10.33}, "perfect_crystal_r2SCAN": {"space_group": "P6_3mc (186)", "unstrained_cell_to_which_the_indices_refer": {"a_ang": 3.079, "b_ang": 3.079, "c_ang": 15.107, "alpha": 90.0, "beta": 90.0, "gamma": 120.0}, "bulk_modulus_at_fixed_shape_and_sites_GPa": 227, "unstrained_gap_eV": 2.4}, "structures_r2SCAN": {"about": "The atoms are those nearest the guest, in Å from it, with z along the fault's normal.", "cell_ang": [[9.236, -5.332, 0.0], [0.0, 10.664, 0.0], [-1.539, -0.889, 30.214]], "at_a_height_of_0.94_ang": ["Ge 0.000 0.000 0.000", "Si 0.000 0.000 -2.164", "Si 1.761 1.017 0.744", "Si 0.000 -2.033 0.744", "Si -1.761 1.017 0.744", "C 1.579 2.732 0.020", "C 3.155 0.002 0.020", "C 1.576 -2.733 0.020", "C -1.579 2.732 0.020", "C -1.576 -2.734 0.020", "C -3.155 0.002 0.020", "C -1.581 -0.913 -2.576", "C 1.580 -0.913 -2.576", "C 0.000 1.825 -2.576", "Si 0.000 0.000 3.158", "C 1.582 0.913 2.613", "C 0.000 -1.826 2.613", "C -1.582 0.913 2.613"], "at_the_reference": ["Ge 0.000 0.000 0.000", "Si -1.762 -1.017 0.729", "Si 1.762 -1.017 0.729", "Si 0.000 2.035 0.729", "Si 0.000 0.000 -2.180", "C 1.569 2.737 0.000", "C 3.155 -0.010 0.000", "C -1.586 -2.727 0.000", "C 1.586 -2.727 0.000", "C -3.155 -0.010 0.000", "C -1.569 2.737 0.000", "C -1.582 -0.913 2.593", "C 1.582 -0.913 2.593", "C 0.000 1.826 2.593", "C -1.578 -0.911 -2.609", "C 1.578 -0.911 -2.609", "C 0.000 1.822 -2.609"]}, "run_times": ["r²SCAN relaxation of the perfect crystal, in the DFT code (12 atoms): 18 s on 8 vCPUs (AMD EPYC).", "r²SCAN relaxation of a fault, with single points of it and of the perfect crystal, in the DFT code (24 atoms): 81 s on 16 vCPUs (Intel Xeon 6975P-C).", "a search of a guest's sites and forms on the learned potential PET-MAD (288 atoms): 166 s on 16 vCPUs (Intel Xeon).", "r²SCAN runs of the wide cell without a guest, in the DFT code, 2 runs (288 atoms): 21 to 174 s each on 16 vCPUs (AMD EPYC 9755).", "r²SCAN relaxation and single point of a guest at one site, in the DFT code, 6 runs (288 atoms): 200 to 596 s each on 16 vCPUs (AMD EPYC, Intel Xeon).", "HSE06 single points on r²SCAN's structures, in the DFT code (288 atoms): 1,987 s on 32 vCPUs (AMD EPYC 9755).", "PBEsol search for the perfect crystal's volume, in the DFT code (12 atoms): 4 s on 8 vCPUs (AMD EPYC).", "PBEsol single points on r²SCAN's structures, in the DFT code, 4 runs (288 atoms): 102 to 119 s each on 16 vCPUs (Intel Xeon 6975P-C)."]}